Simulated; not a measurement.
{"formula": "ZrB12H12", "space_group": "C2/c", "property": "effective masses", "method": {"name": "r²SCAN without spin–orbit coupling or phonons, as the bare bands' conductivity masses, averaged over each edge's carriers at 300 K", "program": "The DFT code and BoltzTraP2 26.3.1", "known_error": "We have no test on magnets, whose masses depend strongly on the functional."}, "notes": ["The layers lie in the ab plane.", "A carrier's mass is the harmonic mean over directions.", "The distance to the next band is the least at one k-point, among the states within 0.1 eV of the edge.", "The moments are held in their order, which a real crystal may have lost at 300 K. Another order, even of nearly the same energy, can halve or double a heavy mass.", "Values are capped at 50 mₑ. A heavier mass is only rough, and the interpolation's noise can make it far too light.", "Coordinates of k are in the reciprocal axes of the conventional cell.", "The remaining notes are on the crystal's structure and ground state.", "r²SCAN can choose the wrong magnetic order, or give one to a crystal that really has none."], "caution": "Some of these results are doubtful; see the notes after them.", "values": {"electron_mass_mₑ": 0.86, "electron_masses_by_direction_mₑ": {"along b": 0.33, "along a": 2.0, "normal to the ab plane": "over 50"}, "electron_mass_within_layers_mₑ": 0.57, "electron_density_of_states_mass_mₑ": 3.0, "effective_density_of_conduction_states_at_300_K_per_cm3": 1.3e+20, "conduction_bottom_at": "zone-boundary point k = (0.5, 0.5, 0)", "distance_to_the_next_conduction_band_of_its_spin_eV": 0.39, "hole_mass_mₑ": 1.7, "hole_masses_by_direction_mₑ": {"along b": 0.92, "along a": 1.4, "normal to the ab plane": "over 50"}, "hole_mass_within_layers_mₑ": 1.1, "hole_density_of_states_mass_mₑ": 2.3, "effective_density_of_valence_states_at_300_K_per_cm3": 8.8e+19, "valence_top_at": "zone-boundary point k = (0, 1, 0.5)", "distance_to_the_next_valence_band_of_its_spin_eV": 0.86}, "structure": {"cell": {"a": 6.433, "b": 12.299, "c": 12.143, "beta": 92.07}, "sites": [["Zr", "4e", 0, 0.1701, 0.25], ["B", "8f", 0.0393, 0.1508, 0.8899], ["B", "8f", 0.0871, 0.0345, 0.8071], ["B", "8f", 0.0917, 0.2675, 0.8072], ["B", "8f", 0.1665, 0.2232, 0.6765], ["B", "8f", 0.1716, 0.079, 0.6749], ["B", "8f", 0.2471, 0.1503, 0.7973], ["H", "8f", 0.0707, 0.1507, -0.0131], ["H", "8f", 0.079, 0.3494, 0.1648], ["H", "8f", 0.1551, 0.0469, 0.3526], ["H", "8f", 0.168, 0.3494, 0.8462], ["H", "8f", 0.2071, 0.4697, 0.3773], ["H", "8f", 0.2096, 0.2274, 0.3797]], "relaxed_in": "r²SCAN", "starting_structure": "a guess, made by putting other elements into another crystal's structure, and relaxing or resizing it with learned potentials"}, "ground_state": {"method": "r²SCAN", "program": "dft", "energy_above_hull_meV_per_atom": 19, "magnetic_order": "antiferromagnetic"}, "notes_on_the_results": {"notes": ["Electrons, whose edge lies at the zone-boundary point k = (0.5, 0.5, 0): 0.33 mₑ along b, 2.01 along a and 710 normal to the ab plane, with a harmonic mean of 0.86. Within the layers the mass runs from 0.33 mₑ along b to 2.01 along a, with a harmonic mean of 0.57. Their density-of-states mass, with all bands and valleys, is 3.00 mₑ. At the edge's own wavevector, the next band of its spin lies 0.54 eV higher. Among the states within 0.1 eV of the edge, that vertical distance falls to about 0.39 eV.", "Holes, whose edge lies at the zone-boundary point k = (0, 1, 0.5): 0.92 mₑ along b, 1.42 along a and 17000 normal to the ab plane, with a harmonic mean of 1.67. Within the layers the mass runs from 0.92 mₑ along b to 1.42 along a, with a harmonic mean of 1.12. Their density-of-states mass, with all bands and valleys, is 2.31 mₑ. At the edge's own wavevector, the next band of its spin lies 1.01 eV lower. Among the states within 0.1 eV of the edge, that vertical distance falls to about 0.86 eV.", "The gap of these bands, 0.45 eV, is well under HSE06's, 1.28, so their edges may be other states than the real ones, or have other shapes.", "The remaining notes are on the crystal's structure and ground state.", "Without a U, the gap in r²SCAN of a compound with moments on an open d shell can be several times too narrow."]}, "run_times": {"this_property": ["r²SCAN single point with band energies, 7 runs (50 atoms, 108 k-points, spin-polarised): from 32 s (bands at 1 k-point) to 3.5 min (bands at 258 k-points) on 16 vCPUs, summing to 15 min.", "BoltzTraP2, band interpolation and Boltzmann transport (50 atoms, 6 bands, 791 irreducible k-points): 24 s on 4 vCPUs (AMD EPYC).", "Together these used 4.1 vCPU-hours."]}}